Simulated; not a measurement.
{"material": "Pbam Bi₂Al₄O₉(010) on C2/m Ga₂O₃(100)", "family": "junctions of semiconductors and insulators", "design": {"substrate": "Ga2O3", "film": "Bi2Al4O9", "fit": 1}, "method": "One abrupt interface between two stoichiometric slabs in vacuum, at 0 K, with the film strained to the substrate. Indices are on the axes of each space group's standard setting. Each crystal was relaxed beforehand in r²SCAN+rVV10 in VASP. The learned potential PET-MAD ranked its faces and endings, and with D3 chose the arrangement, and but for magnetic metals and some other magnets set the film's thinning and inner displacements and each slab's far face, which DFT holds as they are. r²SCAN+rVV10 in our DFT code (PAW, 480 eV, dipole correction) relaxed up to 6 Å on each side of the interface, and the same atoms of each slab alone, for up to three pairs of endings. The values are those of the pair with the highest work of separation less the cost of its two cuts, which is the potential's less what the bare slabs gain in DFT. Band edges are those of the unstrained bulk crystals in HSE06, plus any spin–orbit shift from r²SCAN in VASP, lined up by the atoms' potentials in each slab's middle, and followed to the interface along any field there.", "check_against_measurements": {"summary": "The valence offsets were compared with published measurements on 103 pairs, whatever face was measured, and the conduction offsets on 40, many of them derived from measured gaps. They were 0.91 and 0.93 eV off (root mean square). Half of the valence offsets were within 0.38 eV, but 19 missed by over 1 eV, and the worst by 3.9 eV. Sorted afterwards, those with a face that is said to be made neutral by a partly filled plane, or with a warning of a field, did no better than predicting no change, and those with a gap of over 6 eV were about 1.2 eV off. The work and the dipole are unchecked. About a fifth of the library was added after this comparison: most of its magnets, ordered alloys and semimetals, every crystal of over 24 atoms, and those with Pr, Nd or a noble gas.", "properties": {"valence offset": {"bar": "missed, with a mean error in a change of 0.92 eV, against a bar of 0.35 and 1.76 for predicting no change", "least_change_taken_as_resolved": "0.95 eV"}, "conduction offset": {"bar": "missed, with a mean error in a change of 0.70 eV, against a bar of 0.35 and 1.42 for predicting no change", "least_change_taken_as_resolved": "0.95 eV"}}}, "known_limit": "Our DFT code often warns that a k-mesh, which is shifted off Γ, lacks the crystal's symmetry. For 107 bulk crystals with that warning, the HSE06 gaps were within 0.1 eV of VASP's. Its effect on the slabs is untested.", "warnings": ["Only those faces of Bi₂Al₄O₉ that have small cells were tried, so it may have one of lower energy.", "Nothing tests how far the two crystals would react in time, or whether this interface could be grown. Other faces, endings or oxygen contents can give very different values."], "caution": "Some of these results are doubtful; see the notes after them.", "substrate": {"formula": "Ga2O3", "space_group": "C2/m", "lattice_lengths_A": [12.235, 3.04, 5.807], "face": "(100)", "cells_in_the_ending": 1, "outer_planes_before_relaxing": "GaO₂, Ga at 1.0 Å, O₂ at 2.1 Å", "on_the_relaxed_bare_face": "each element's outermost atom lies at a depth of 0.0 Å for O and 0.3 Å for Ga", "hse06_gap_eV": 4.17, "r2scan_rvv10_gap_without_spin_orbit_coupling_eV": 2.97, "spin_orbit_coupling_included": true, "bare_ionisation_energy_eV": 8.14, "bare_electron_affinity_eV": 3.97}, "film": {"formula": "Bi2Al4O9", "space_group": "Pbam", "lattice_lengths_A": [7.695, 8.102, 5.677], "face": "(010)", "cells_in_the_ending": 1, "outer_planes_before_relaxing": "Bi, O₂ at 0.3 Å, Al at 1.4 Å, O₂ at 2.1 Å", "on_the_relaxed_bare_face": "each element's outermost atom lies at a depth of 0.0 Å for Bi, 0.3 Å for O and 1.5 Å for Al", "note": "The lattice lengths are the unstrained crystal's, and the bare levels the strained film's.", "hse06_gap_eV": 3.86, "r2scan_rvv10_gap_without_spin_orbit_coupling_eV": 3.17, "spin_orbit_coupling_included": true, "bare_ionisation_energy_eV": 6.42, "bare_electron_affinity_eV": 2.56}, "fit": "2 cells of Bi₂Al₄O₉(010) on 5 of Ga₂O₃(100), with [001] along [001], in 88.3 Å² and 350 atoms; the film is strained by +2.3% and −1.2% in the plane and −0.2% along its normal", "values": {"valence_offset_eV": 0.77, "conduction_offset_eV": 0.47, "work_of_separation_J_per_m2": 0.35, "shortest_distance_across_A": 2.08, "interface_dipole_eV": -0.95, "alignment": "staggered (type II), with the lower conduction edge in Ga₂O₃ and the higher valence edge in Bi₂Al₄O₉"}, "standard_errors": {}, "definitions": {"valence_offset_eV": "The film's valence edge less the substrate's.", "conduction_offset_eV": "The film's conduction edge less the substrate's.", "work_of_separation_J_per_m2": "The energy to part the interface into two relaxed slabs, with the film still strained.", "shortest_distance_across_A": "The shortest distance between an atom of the substrate and one of the film.", "interface_dipole_eV": "How far joining raises the film's levels against the substrate's, from where a common vacuum level puts them."}, "search": ["the learned potential PET-MAD, with D3's dispersion, relaxed 32 placings, and has a work of separation of 0.31 J/m² for this one", "Ga₂O₃ ends, before relaxing and in one cell of its face, in GaO₂, Ga at 1.0 Å, O₂ at 2.1 Å", "Bi₂Al₄O₉ ends, before relaxing and in one cell of its face, in Bi, O₂ at 0.3 Å, Al at 1.4 Å, O₂ at 2.1 Å"], "other_endings": [], "bonding": "shortest distance across 2.08 Å (O–Ga, the film's atom first); contacts within 1.17 times their covalent radii and 0.7 Å of both atoms' shortest: O–Ga 2.3 per nm² at 2.08–2.15 Å", "structure": {"cell_A": [[0.0, 5.807, 0.0], [-15.198, 0.0, 0.0], [0.0, 0.0, 60.48]], "symbols": "O O Ga Ga O O Ga Ga O O O O Ga Ga O O Ga Ga O O O O Ga Ga O O Ga Ga O O O O Ga Ga O O Ga Ga O O O O Ga Ga O O Ga Ga O O O O Ga Ga O O Ga Ga O O O O Ga Ga O O Ga Ga O O O O Ga Ga O O Ga Ga O O O O Ga Ga O O Ga Ga O O O O Ga Ga O O Ga Ga O O O O Ga Ga O O Ga Ga O O O O Ga Ga O O Ga Ga O O O O Ga Ga O O Ga Ga O O O O Ga Ga O O Ga Ga O O O O Ga Ga O O Ga Ga O O O O Ga Ga O O Ga Ga O O O O Ga Ga O O Ga Ga O O O O Ga Ga O O Ga Ga O O O O Ga Ga O O Ga Ga O O O O Ga Ga O O Ga Ga O O Bi O O Al O O Al Al O O O Al Bi O O O O Bi Al O O Al Al O O O Al Bi O O O O Bi Al O O Al Al O O O Al Bi O O O O Bi Al O O Al Al O O O Al Bi O O O O Bi Al O O Al Al O O O Al O O Bi Bi O O Al O O Al Al O O O Al Bi O O O O Bi Al O O Al Al O O O Al Bi O O O O Bi Al O O Al Al O O O Al Bi O O O O Bi Al O O Al Al O O O Al Bi O O O O Bi Al O O Al Al O O O Al O O Bi", "substrate_atoms": 200, "positions_from_the_learned_potential_A": [[-10.64, 1.22, 7.66], [-10.64, 4.52, 7.68], [-12.16, 5.78, 7.94], [-10.64, 2.87, 8.54], [-12.16, 2.85, 9.6], [-12.16, 5.8, 9.83], [-10.64, 5.77, 10.84], [-9.12, 2.96, 11.55], [-10.64, 4.15, 11.68], [-10.64, 1.57, 11.75], [-12.16, 2.75, 13.57], [-9.12, 0.14, 13.66], [-10.64, 1.35, 13.74], [-12.16, 4.34, 14.55], [-10.64, 4.3, 15.58], [-10.64, 1.48, 15.67], [-12.16, 1.44, 16.71], [-10.64, 4.43, 17.51], [-12.16, 5.64, 17.59], [-12.16, 3.03, 17.68], [-10.64, 4.21, 19.51], [-10.64, 1.6, 19.6], [-12.16, 2.81, 19.68], [-10.64, 5.8, 20.49], [-12.16, 5.76, 21.53], [-12.16, 2.94, 21.61], [-10.64, 2.9, 22.65], [-9.12, 0.08, 23.46], [-10.64, 1.29, 23.54], [-10.64, 4.49, 23.62], [-12.15, 5.65, 25.42], [-9.1, 3.07, 25.55], [-10.63, 4.27, 25.61], [-12.15, 1.46, 26.3], [-10.65, 1.44, 27.36], [-10.68, 4.39, 27.54], [-12.15, 4.35, 28.64], [-10.65, 1.46, 29.25], [-12.19, 2.71, 29.53], [-12.16, 0.19, 29.54], [-7.6, 1.22, 7.66], [-7.6, 4.52, 7.68], [-9.12, 5.78, 7.94], [-7.6, 2.87, 8.54], [-9.12, 2.85, 9.6], [-9.12, 5.8, 9.83], [-7.6, 5.77, 10.84], [-6.08, 2.96, 11.55], [-7.6, 4.15, 11.68], [-7.6, 1.57, 11.75], [-9.12, 2.75, 13.57], [-6.08, 0.14, 13.66], [-7.6, 1.35, 13.74], [-9.12, 4.34, 14.55], [-7.6, 4.3, 15.58], [-7.6, 1.48, 15.67], [-9.12, 1.44, 16.71], [-7.6, 4.43, 17.51], [-9.12, 5.64, 17.59], [-9.12, 3.03, 17.68], [-7.6, 4.21, 19.51], [-7.6, 1.6, 19.6], [-9.12, 2.81, 19.68], [-7.6, 5.8, 20.49], [-9.12, 5.76, 21.53], [-9.12, 2.94, 21.61], [-7.6, 2.9, 22.65], [-6.08, 0.08, 23.46], [-7.6, 1.29, 23.54], [-7.6, 4.49, 23.62], [-9.1, 5.67, 25.46], [-6.08, 3.07, 25.56], [-7.59, 4.28, 25.63], [-9.07, 1.46, 26.42], [-7.59, 1.43, 27.51], [-7.58, 4.39, 27.59], [-9.15, 4.38, 28.55], [-7.65, 1.4, 29.52], [-9.19, 2.77, 29.47], [-9.18, 0.16, 29.53], [-4.56, 1.22, 7.66], [-4.56, 4.52, 7.68], [-6.08, 5.78, 7.94], [-4.56, 2.87, 8.54], [-6.08, 2.85, 9.6], [-6.08, 5.8, 9.83], [-4.56, 5.77, 10.84], [-3.04, 2.96, 11.55], [-4.56, 4.15, 11.68], [-4.56, 1.57, 11.75], [-6.08, 2.75, 13.57], [-3.04, 0.14, 13.66], [-4.56, 1.35, 13.74], [-6.08, 4.34, 14.55], [-4.56, 4.3, 15.58], [-4.56, 1.48, 15.67], [-6.08, 1.44, 16.71], [-4.56, 4.43, 17.51], [-6.08, 5.64, 17.59], [-6.08, 3.03, 17.68], [-4.56, 4.21, 19.51], [-4.56, 1.6, 19.6], [-6.08, 2.81, 19.68], [-4.56, 5.8, 20.49], [-6.08, 5.76, 21.53], [-6.08, 2.94, 21.61], [-4.56, 2.9, 22.65], [-3.04, 0.08, 23.46], [-4.56, 1.29, 23.54], [-4.56, 4.49, 23.62], [-6.08, 5.67, 25.47], [-3.05, 3.05, 25.54], [-4.55, 4.27, 25.64], [-6.1, 1.46, 26.44], [-4.56, 1.42, 27.43], [-4.54, 4.39, 27.6], [-6.06, 4.37, 28.62], [-4.54, 1.45, 29.32], [-6.04, 2.74, 29.57], [-6.07, 0.16, 29.61], [-1.52, 1.22, 7.66], [-1.52, 4.52, 7.68], [-3.04, 5.78, 7.94], [-1.52, 2.87, 8.54], [-3.04, 2.85, 9.6], [-3.04, 5.8, 9.83], [-1.52, 5.77, 10.84], [-0.0, 2.96, 11.55], [-1.52, 4.15, 11.68], [-1.52, 1.57, 11.75], [-3.04, 2.75, 13.57], [-0.0, 0.14, 13.66], [-1.52, 1.35, 13.74], [-3.04, 4.34, 14.55], [-1.52, 4.3, 15.58], [-1.52, 1.48, 15.67], [-3.04, 1.44, 16.71], [-1.52, 4.43, 17.51], [-3.04, 5.64, 17.59], [-3.04, 3.03, 17.68], [-1.52, 4.21, 19.51], [-1.52, 1.6, 19.6], [-3.04, 2.81, 19.68], [-1.52, 5.8, 20.49], [-3.04, 5.76, 21.53], [-3.04, 2.94, 21.61], [-1.52, 2.9, 22.65], [-0.0, 0.08, 23.46], [-1.52, 1.29, 23.54], [-1.52, 4.49, 23.62], [-3.04, 5.67, 25.46], [-0.02, 3.08, 25.55], [-1.55, 4.28, 25.62], [-3.02, 1.45, 26.44], [-1.53, 1.41, 27.5], [-1.57, 4.4, 27.56], [-3.04, 4.38, 28.69], [-1.5, 1.46, 29.55], [-3.04, 2.74, 29.58], [-3.04, 0.19, 29.63], [-13.68, 1.22, 7.66], [-13.68, 4.52, 7.68], [-0.0, 5.78, 7.94], [-13.68, 2.87, 8.54], [-0.0, 2.85, 9.6], [-0.0, 5.8, 9.83], [-13.68, 5.77, 10.84], [-12.16, 2.96, 11.55], [-13.68, 4.15, 11.68], [-13.68, 1.57, 11.75], [0.0, 2.75, 13.57], [-12.16, 0.14, 13.66], [-13.68, 1.35, 13.74], [-15.2, 4.34, 14.55], [-13.68, 4.3, 15.58], [-13.68, 1.48, 15.67], [0.0, 1.44, 16.71], [-13.68, 4.43, 17.51], [-15.2, 5.64, 17.59], [0.0, 3.03, 17.68], [-13.68, 4.21, 19.51], [-13.68, 1.6, 19.6], [-15.2, 2.81, 19.68], [-13.68, 5.8, 20.49], [0.0, 5.76, 21.53], [0.0, 2.94, 21.61], [-13.68, 2.9, 22.65], [-12.16, 0.08, 23.46], [-13.68, 1.29, 23.54], [-13.68, 4.49, 23.62], [-0.02, 5.67, 25.46], [-12.15, 3.07, 25.46], [-13.68, 4.26, 25.59], [-0.05, 1.46, 26.41], [-13.66, 1.41, 27.32], [-13.62, 4.4, 27.52], [-15.19, 4.4, 28.45], [-13.65, 1.41, 29.19], [-15.13, 2.73, 29.32], [-15.14, 0.14, 29.52], [-11.15, 3.6, 52.82], [-10.25, 5.38, 52.55], [-9.97, 2.39, 51.67], [-10.52, 0.77, 51.31], [-12.31, 0.84, 51.04], [-12.37, 3.77, 51.07], [-13.18, 2.25, 50.16], [-13.2, 5.22, 50.17], [-9.73, 0.29, 49.82], [-6.67, 3.72, 49.71], [-6.77, 0.82, 49.78], [-8.31, 0.73, 48.91], [-10.46, 3.85, 48.96], [-12.22, 5.18, 48.61], [-12.2, 2.25, 48.62], [-8.39, 2.22, 47.91], [-8.31, 5.12, 47.83], [-6.77, 3.64, 47.57], [-11.99, 0.83, 47.55], [-10.36, 0.79, 46.92], [-10.4, 3.7, 46.78], [-9.31, 5.22, 46.22], [-9.32, 2.18, 46.23], [-13.12, 0.79, 46.22], [-8.23, 3.7, 45.68], [-8.28, 0.8, 45.51], [-6.64, 0.8, 44.89], [-11.85, 3.7, 44.89], [-10.29, 5.16, 44.57], [-10.29, 2.25, 44.56], [-6.49, 2.25, 43.85], [-6.49, 5.16, 43.84], [-8.05, 3.7, 43.52], [-10.44, 0.8, 43.51], [-12.08, 0.8, 42.89], [-12.03, 3.7, 42.73], [-13.12, 2.18, 42.18], [-13.11, 5.22, 42.18], [-9.32, 0.8, 42.18], [-6.61, 3.7, 41.63], [-6.55, 0.8, 41.47], [-8.19, 0.8, 40.85], [-10.58, 3.7, 40.85], [-12.14, 5.15, 40.52], [-12.14, 2.24, 40.52], [-8.34, 2.24, 39.8], [-8.34, 5.15, 39.8], [-6.78, 3.71, 39.47], [-11.99, 0.8, 39.47], [-10.35, 0.8, 38.85], [-10.4, 3.7, 38.69], [-9.31, 5.22, 38.14], [-9.32, 2.18, 38.14], [-13.12, 0.79, 38.14], [-8.23, 3.68, 37.56], [-8.27, 0.8, 37.43], [-6.64, 0.75, 36.81], [-11.85, 3.77, 36.74], [-10.23, 5.2, 36.4], [-10.33, 2.26, 36.51], [-6.41, 2.19, 35.75], [-6.42, 5.13, 35.76], [-8.17, 3.56, 35.36], [-10.33, 0.88, 35.37], [-11.9, 0.76, 34.53], [-11.99, 3.67, 34.59], [-13.09, 2.15, 34.19], [-13.11, 5.14, 34.2], [-8.97, 1.41, 34.38], [-6.28, 3.56, 33.31], [-6.3, 0.67, 33.36], [-8.06, 0.74, 33.04], [-8.01, 1.74, 31.56], [-8.69, 4.9, 32.95], [-7.52, 3.82, 31.59], [-3.55, 3.6, 52.82], [-2.65, 5.38, 52.55], [-2.37, 2.39, 51.67], [-2.92, 0.77, 51.31], [-4.71, 0.84, 51.04], [-4.77, 3.77, 51.07], [-5.58, 2.25, 50.16], [-5.6, 5.22, 50.17], [-2.14, 0.29, 49.82], [-14.27, 3.72, 49.71], [-14.37, 0.82, 49.78], [-0.72, 0.73, 48.91], [-2.86, 3.85, 48.96], [-4.62, 5.18, 48.61], [-4.6, 2.25, 48.62], [-0.79, 2.22, 47.91], [-0.71, 5.12, 47.83], [-14.37, 3.64, 47.57], [-4.39, 0.83, 47.55], [-2.76, 0.79, 46.92], [-2.8, 3.7, 46.78], [-1.72, 5.22, 46.22], [-1.72, 2.18, 46.23], [-5.52, 0.79, 46.22], [-0.63, 3.7, 45.68], [-0.68, 0.8, 45.51], [-14.24, 0.8, 44.89], [-4.25, 3.7, 44.89], [-2.69, 5.16, 44.57], [-2.69, 2.25, 44.56], [-14.09, 2.25, 43.85], [-14.09, 5.16, 43.84], [-0.45, 3.7, 43.52], [-2.84, 0.8, 43.51], [-4.48, 0.8, 42.89], [-4.43, 3.7, 42.73], [-5.52, 2.18, 42.18], [-5.52, 5.22, 42.18], [-1.72, 0.8, 42.18], [-14.21, 3.7, 41.63], [-14.15, 0.8, 41.47], [-0.6, 0.8, 40.85], [-2.98, 3.7, 40.85], [-4.54, 5.15, 40.52], [-4.55, 2.24, 40.52], [-0.75, 2.24, 39.8], [-0.75, 5.15, 39.8], [-14.38, 3.71, 39.47], [-4.39, 0.8, 39.47], [-2.75, 0.8, 38.85], [-2.8, 3.7, 38.69], [-1.72, 5.22, 38.14], [-1.72, 2.18, 38.14], [-5.52, 0.79, 38.14], [-0.63, 3.68, 37.57], [-0.68, 0.8, 37.44], [-14.25, 0.76, 36.82], [-4.27, 3.75, 36.79], [-2.64, 5.18, 36.45], [-2.74, 2.27, 36.55], [-14.02, 2.2, 35.77], [-14.04, 5.15, 35.75], [-0.59, 3.55, 35.37], [-2.72, 0.87, 35.46], [-4.24, 0.74, 34.59], [-4.35, 3.64, 34.65], [-5.42, 2.13, 34.2], [-5.43, 5.11, 34.22], [-1.34, 1.4, 34.5], [-14.02, 3.56, 33.4], [-14.02, 0.72, 33.3], [-0.63, 0.78, 33.03], [-0.97, 1.85, 31.64], [-1.25, 4.95, 32.9], [-0.04, 3.81, 31.65]], "relaxed_positions_A": [[-10.64, 1.22, 7.66], [-10.64, 4.52, 7.68], [-12.16, 5.78, 7.94], [-10.64, 2.87, 8.54], [-12.16, 2.85, 9.6], [-12.16, 5.8, 9.83], [-10.64, 5.77, 10.84], [-9.12, 2.96, 11.55], [-10.64, 4.15, 11.68], [-10.64, 1.57, 11.75], [-12.16, 2.75, 13.57], [-9.12, 0.14, 13.66], [-10.64, 1.35, 13.74], [-12.16, 4.34, 14.55], [-10.64, 4.3, 15.58], [-10.64, 1.48, 15.67], [-12.16, 1.44, 16.71], [-10.64, 4.43, 17.51], [-12.16, 5.64, 17.59], [-12.16, 3.03, 17.68], [-10.64, 4.21, 19.51], [-10.64, 1.6, 19.6], [-12.16, 2.81, 19.68], [-10.64, 5.8, 20.49], [-12.16, 5.76, 21.53], [-12.16, 2.94, 21.61], [-10.64, 2.9, 22.65], [-9.12, 0.08, 23.46], [-10.64, 1.29, 23.54], [-10.64, 4.49, 23.62], [-12.15, 5.65, 25.41], [-9.1, 3.07, 25.55], [-10.63, 4.27, 25.61], [-12.15, 1.46, 26.3], [-10.66, 1.43, 27.36], [-10.68, 4.38, 27.53], [-12.16, 4.35, 28.63], [-10.66, 1.46, 29.25], [-12.19, 2.71, 29.52], [-12.17, 0.18, 29.53], [-7.6, 1.22, 7.66], [-7.6, 4.52, 7.68], [-9.12, 5.78, 7.94], [-7.6, 2.87, 8.54], [-9.12, 2.85, 9.6], [-9.12, 5.8, 9.83], [-7.6, 5.77, 10.84], [-6.08, 2.96, 11.55], [-7.6, 4.15, 11.68], [-7.6, 1.57, 11.75], [-9.12, 2.75, 13.57], [-6.08, 0.14, 13.66], [-7.6, 1.35, 13.74], [-9.12, 4.34, 14.55], [-7.6, 4.3, 15.58], [-7.6, 1.48, 15.67], [-9.12, 1.44, 16.71], [-7.6, 4.43, 17.51], [-9.12, 5.64, 17.59], [-9.12, 3.03, 17.68], [-7.6, 4.21, 19.51], [-7.6, 1.6, 19.6], [-9.12, 2.81, 19.68], [-7.6, 5.8, 20.49], [-9.12, 5.76, 21.53], [-9.12, 2.94, 21.61], [-7.6, 2.9, 22.65], [-6.08, 0.08, 23.46], [-7.6, 1.29, 23.54], [-7.6, 4.49, 23.62], [-9.11, 5.67, 25.46], [-6.08, 3.07, 25.56], [-7.59, 4.28, 25.63], [-9.08, 1.46, 26.43], [-7.6, 1.42, 27.52], [-7.59, 4.39, 27.58], [-9.15, 4.38, 28.55], [-7.65, 1.39, 29.53], [-9.2, 2.77, 29.45], [-9.19, 0.16, 29.52], [-4.56, 1.22, 7.66], [-4.56, 4.52, 7.68], [-6.08, 5.78, 7.94], [-4.56, 2.87, 8.54], [-6.08, 2.85, 9.6], [-6.08, 5.8, 9.83], [-4.56, 5.77, 10.84], [-3.04, 2.96, 11.55], [-4.56, 4.15, 11.68], [-4.56, 1.57, 11.75], [-6.08, 2.75, 13.57], [-3.04, 0.14, 13.66], [-4.56, 1.35, 13.74], [-6.08, 4.34, 14.55], [-4.56, 4.3, 15.58], [-4.56, 1.48, 15.67], [-6.08, 1.44, 16.71], [-4.56, 4.43, 17.51], [-6.08, 5.64, 17.59], [-6.08, 3.03, 17.68], [-4.56, 4.21, 19.51], [-4.56, 1.6, 19.6], [-6.08, 2.81, 19.68], [-4.56, 5.8, 20.49], [-6.08, 5.76, 21.53], [-6.08, 2.94, 21.61], [-4.56, 2.9, 22.65], [-3.04, 0.08, 23.46], [-4.56, 1.29, 23.54], [-4.56, 4.49, 23.62], [-6.08, 5.67, 25.47], [-3.05, 3.05, 25.54], [-4.56, 4.27, 25.64], [-6.11, 1.46, 26.44], [-4.56, 1.42, 27.43], [-4.54, 4.39, 27.6], [-6.06, 4.37, 28.61], [-4.54, 1.45, 29.31], [-6.04, 2.73, 29.55], [-6.07, 0.16, 29.6], [-1.52, 1.22, 7.66], [-1.52, 4.52, 7.68], [-3.04, 5.78, 7.94], [-1.52, 2.87, 8.54], [-3.04, 2.85, 9.6], [-3.04, 5.8, 9.83], [-1.52, 5.77, 10.84], [-0.0, 2.96, 11.55], [-1.52, 4.15, 11.68], [-1.52, 1.57, 11.75], [-3.04, 2.75, 13.57], [0.0, 0.14, 13.66], [-1.52, 1.35, 13.74], [-3.04, 4.34, 14.55], [-1.52, 4.3, 15.58], [-1.52, 1.48, 15.67], [-3.04, 1.44, 16.71], [-1.52, 4.43, 17.51], [-3.04, 5.64, 17.59], [-3.04, 3.03, 17.68], [-1.52, 4.21, 19.51], [-1.52, 1.6, 19.6], [-3.04, 2.81, 19.68], [-1.52, 5.8, 20.49], [-3.04, 5.76, 21.53], [-3.04, 2.94, 21.61], [-1.52, 2.9, 22.65], [0.0, 0.08, 23.46], [-1.52, 1.29, 23.54], [-1.52, 4.49, 23.62], [-3.05, 5.67, 25.45], [-0.02, 3.08, 25.56], [-1.55, 4.28, 25.62], [-3.02, 1.45, 26.44], [-1.53, 1.41, 27.5], [-1.58, 4.4, 27.56], [-3.04, 4.38, 28.69], [-1.5, 1.47, 29.57], [-3.05, 2.74, 29.57], [-3.04, 0.2, 29.62], [-13.68, 1.22, 7.66], [-13.68, 4.52, 7.68], [-0.0, 5.78, 7.94], [-13.68, 2.87, 8.54], [-0.0, 2.85, 9.6], [-0.0, 5.8, 9.83], [-13.68, 5.77, 10.84], [-12.16, 2.96, 11.55], [-13.68, 4.15, 11.68], [-13.68, 1.57, 11.75], [0.0, 2.75, 13.57], [-12.16, 0.14, 13.66], [-13.68, 1.35, 13.74], [-15.2, 4.34, 14.55], [-13.68, 4.3, 15.58], [-13.68, 1.48, 15.67], [0.0, 1.44, 16.71], [-13.68, 4.43, 17.51], [-15.2, 5.64, 17.59], [0.0, 3.03, 17.68], [-13.68, 4.21, 19.51], [-13.68, 1.6, 19.6], [-15.2, 2.81, 19.68], [-13.68, 5.8, 20.49], [0.0, 5.76, 21.53], [0.0, 2.94, 21.61], [-13.68, 2.9, 22.65], [-12.16, 0.08, 23.46], [-13.68, 1.29, 23.54], [-13.68, 4.49, 23.62], [-0.02, 5.67, 25.45], [-12.15, 3.07, 25.46], [-13.68, 4.27, 25.59], [-0.06, 1.46, 26.41], [-13.66, 1.41, 27.32], [-13.63, 4.4, 27.51], [-15.19, 4.41, 28.44], [-13.66, 1.41, 29.18], [-15.14, 2.73, 29.29], [-15.14, 0.14, 29.52], [-11.15, 3.59, 52.82], [-10.26, 5.37, 52.55], [-9.97, 2.38, 51.67], [-10.53, 0.76, 51.31], [-12.32, 0.83, 51.04], [-12.37, 3.76, 51.07], [-13.19, 2.23, 50.15], [-13.21, 5.21, 50.17], [-9.74, 0.28, 49.82], [-6.68, 3.71, 49.71], [-6.78, 0.81, 49.78], [-8.32, 0.72, 48.91], [-10.47, 3.84, 48.96], [-12.22, 5.17, 48.61], [-12.2, 2.24, 48.62], [-8.39, 2.21, 47.91], [-8.32, 5.11, 47.83], [-6.77, 3.63, 47.56], [-11.99, 0.82, 47.55], [-10.36, 0.78, 46.92], [-10.41, 3.69, 46.77], [-9.32, 5.21, 46.22], [-9.32, 2.17, 46.22], [-13.12, 0.78, 46.22], [-8.23, 3.69, 45.67], [-8.28, 0.79, 45.51], [-6.64, 0.79, 44.89], [-11.86, 3.69, 44.89], [-10.29, 5.15, 44.56], [-10.29, 2.24, 44.56], [-6.5, 2.24, 43.84], [-6.49, 5.15, 43.84], [-8.06, 3.69, 43.51], [-10.44, 0.79, 43.51], [-12.08, 0.79, 42.89], [-12.03, 3.69, 42.73], [-13.12, 2.17, 42.18], [-13.12, 5.21, 42.18], [-9.32, 0.79, 42.18], [-6.61, 3.69, 41.63], [-6.56, 0.79, 41.47], [-8.2, 0.79, 40.85], [-10.59, 3.69, 40.85], [-12.15, 5.14, 40.52], [-12.15, 2.23, 40.52], [-8.35, 2.23, 39.79], [-8.35, 5.14, 39.8], [-6.79, 3.7, 39.47], [-12.0, 0.79, 39.46], [-10.36, 0.79, 38.85], [-10.41, 3.69, 38.69], [-9.32, 5.21, 38.13], [-9.32, 2.17, 38.14], [-13.12, 0.78, 38.13], [-8.23, 3.67, 37.55], [-8.28, 0.79, 37.42], [-6.64, 0.75, 36.81], [-11.85, 3.76, 36.74], [-10.24, 5.19, 36.39], [-10.33, 2.25, 36.51], [-6.42, 2.18, 35.74], [-6.43, 5.12, 35.75], [-8.16, 3.56, 35.37], [-10.33, 0.87, 35.38], [-11.91, 0.75, 34.54], [-11.99, 3.66, 34.58], [-13.09, 2.14, 34.2], [-13.11, 5.13, 34.2], [-8.97, 1.39, 34.37], [-6.29, 3.55, 33.31], [-6.31, 0.67, 33.35], [-8.07, 0.73, 33.03], [-8.0, 1.73, 31.55], [-8.7, 4.9, 32.9], [-7.5, 3.82, 31.58], [-3.55, 3.59, 52.82], [-2.66, 5.37, 52.55], [-2.37, 2.38, 51.67], [-2.93, 0.76, 51.31], [-4.72, 0.83, 51.04], [-4.78, 3.76, 51.07], [-5.59, 2.23, 50.15], [-5.61, 5.21, 50.17], [-2.14, 0.28, 49.82], [-14.28, 3.71, 49.71], [-14.38, 0.81, 49.78], [-0.72, 0.72, 48.91], [-2.87, 3.84, 48.96], [-4.62, 5.17, 48.61], [-4.6, 2.24, 48.62], [-0.79, 2.21, 47.91], [-0.72, 5.11, 47.83], [-14.37, 3.63, 47.56], [-4.39, 0.82, 47.55], [-2.76, 0.78, 46.92], [-2.81, 3.69, 46.77], [-1.72, 5.21, 46.22], [-1.72, 2.17, 46.22], [-5.52, 0.78, 46.22], [-0.63, 3.69, 45.67], [-0.68, 0.79, 45.51], [-14.24, 0.79, 44.89], [-4.26, 3.69, 44.89], [-2.69, 5.15, 44.56], [-2.69, 2.24, 44.56], [-14.09, 2.24, 43.84], [-14.09, 5.15, 43.84], [-0.46, 3.69, 43.51], [-2.84, 0.79, 43.51], [-4.48, 0.79, 42.89], [-4.43, 3.69, 42.73], [-5.52, 2.17, 42.18], [-5.52, 5.21, 42.18], [-1.72, 0.79, 42.18], [-14.21, 3.69, 41.63], [-14.16, 0.79, 41.47], [-0.6, 0.79, 40.85], [-2.99, 3.69, 40.85], [-4.55, 5.14, 40.52], [-4.55, 2.23, 40.52], [-0.75, 2.23, 39.79], [-0.75, 5.14, 39.8], [-14.39, 3.7, 39.47], [-4.4, 0.79, 39.46], [-2.76, 0.79, 38.85], [-2.81, 3.69, 38.69], [-1.72, 5.21, 38.13], [-1.72, 2.17, 38.14], [-5.52, 0.78, 38.13], [-0.63, 3.67, 37.55], [-0.69, 0.79, 37.43], [-14.25, 0.75, 36.82], [-4.26, 3.74, 36.79], [-2.65, 5.17, 36.44], [-2.73, 2.25, 36.54], [-14.03, 2.19, 35.77], [-14.05, 5.14, 35.75], [-0.58, 3.54, 35.38], [-2.71, 0.85, 35.44], [-4.25, 0.74, 34.58], [-4.35, 3.64, 34.64], [-5.42, 2.12, 34.19], [-5.43, 5.1, 34.21], [-1.34, 1.34, 34.46], [-14.05, 3.55, 33.44], [-14.01, 0.71, 33.28], [-0.62, 0.78, 32.98], [-0.94, 1.87, 31.6], [-1.22, 4.96, 32.71], [0.07, 3.79, 31.61]], "largest_force_eV_per_A": 0.041}, "notes_on_the_results": {"warnings": ["The joined cell has rearranged, moving an atom of O in Bi₂Al₄O₉ by 1.3 Å, and another search could end elsewhere."]}, "run_times": ["structure search with the learned potential PET-MAD and D3 (350 atoms): 1,816 s on 16 vCPUs (AMD EPYC).", "r²SCAN+rVV10 potentials and edges of a bulk crystal in our DFT code, 2 runs (10 to 30 atoms): 6 to 7 s each on 16 vCPUs (AMD EPYC).", "HSE06 band edges of a bulk crystal in our DFT code (10 atoms): 10 s on 16 vCPUs (AMD EPYC).", "HSE06 band edges of a bulk crystal in our DFT code (30 atoms): 16 s on 60 vCPUs (AMD EPYC).", "r²SCAN+rVV10 relaxation of a slab in our DFT code (350 atoms): 983 s on 60 vCPUs (Intel Xeon).", "r²SCAN+rVV10 single point of a slab in our DFT code (350 atoms): 388 s on 60 vCPUs (Intel Xeon).", "r²SCAN+rVV10 relaxation of a slab in our DFT code, 2 runs (150 to 200 atoms): 234 to 396 s each on 16 vCPUs (AMD EPYC).", "r²SCAN+rVV10 single point of a slab in our DFT code, 2 runs (150 to 200 atoms): 80 to 178 s each on 16 vCPUs (AMD EPYC)."]}